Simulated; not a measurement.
{"material": "amorphous Si₃₇Al₃₆Sc₂₇ oxynitride with 25% N", "family": "silicate, aluminate and oxynitride glasses", "design": {"Al": 36, "Mg": 0, "Sr": 0, "La": 0, "Y": 0, "Sc": 27, "Ta": 0, "Ti": 0, "nitrogen": 25}, "nominal_atomic_percent": {"Si": 14.81, "Al": 14.41, "Sc": 10.81, "O": 44.97, "N": 14.99}, "method": "One small cell of this glass, which a learned potential quenched from the melt. r²SCAN in the DFT code relaxed the atoms without spin, in a cell whose volume the potential had set, and HSE06 was run on the result. A gap lies between a cell's highest filled and lowest empty levels at Γ, so tail and defect states count. The formation energy is from the elements' crystals and O₂ and N₂ molecules, with no correction. The quench is many orders of magnitude faster than any real melt's, and the glass has no hydrogen or pores, so a deposited film may be denser or lighter. This composition may crystallise, unmix or lose nitrogen when it is really melted.", "check_against_measurements": "None of these values has been checked against measurements.", "atoms_in_the_cell": {"Al": 11, "N": 12, "O": 36, "Sc": 9, "Si": 12}, "shows_crystalline_order": false, "formation_energy_ev_per_atom": -2.701, "r2scan_gap_ev": 2.894, "hse06_gap_ev": 4.034, "relaxation": {"converged": true, "steps": 6, "energy_change_ev": -0.102, "largest_force_left_ev_per_angstrom": 0.051}, "structure_from_the_learned_potential": {"cubic_cell_side_angstrom": 9.895, "positions_angstrom": {"Al": [[9.505, 7.162, 8.086], [0.1, 4.313, 9.035], [8.843, 3.398, 4.201], [3.515, 1.299, 6.391], [1.454, 8.587, 0.134], [8.181, 2.624, 1.038], [5.622, 6.328, 4.271], [0.965, 6.609, 2.195], [3.493, 1.521, 2.603], [0.902, 9.267, 3.141], [8.581, 9.694, 1.703]], "N": [[2.627, 9.756, 9.251], [0.489, 8.701, 8.385], [5.198, 1.113, 5.678], [0.633, 3.961, 7.315], [6.703, 3.15, 7.16], [1.171, 7.589, 3.757], [4.675, 3.023, 3.514], [4.277, 1.819, 8.139], [5.119, 0.514, 2.978], [7.396, 1.937, 4.07], [9.31, 3.34, 2.335], [9.685, 2.087, 5.248]], "O": [[0.46, 4.712, 4.659], [2.551, 9.728, 6.518], [6.623, 0.434, 7.779], [7.922, 4.698, 5.109], [3.754, 5.504, 8.712], [9.077, 6.365, 2.36], [0.308, 9.022, 1.409], [4.306, 4.493, 1.21], [6.597, 3.281, 1.431], [3.663, 1.881, 0.808], [2.481, 0.077, 3.077], [7.322, 5.734, 7.514], [2.172, 7.197, 0.937], [8.247, 9.696, 5.92], [2.472, 5.506, 5.963], [6.339, 6.395, 0.052], [8.438, 0.99, 0.407], [4.602, 7.763, 5.234], [1.662, 5.018, 2.357], [9.196, 0.107, 3.416], [9.88, 6.541, 6.462], [5.47, 5.256, 5.778], [6.284, 5.349, 2.811], [1.37, 3.568, 0.248], [3.916, 5.967, 3.604], [2.089, 2.68, 2.794], [5.482, 7.647, 7.676], [7.125, 8.827, 1.809], [7.08, 7.353, 4.748], [2.396, 2.547, 5.871], [8.473, 3.822, 9.7], [7.936, 8.002, 8.397], [4.657, 7.947, 2.037], [0.698, 1.289, 7.671], [5.22, 9.763, 0.254], [9.766, 6.026, 9.363]], "Sc": [[8.552, 0.154, 8.188], [8.956, 6.626, 4.439], [2.814, 4.354, 4.064], [4.078, 6.322, 6.858], [3.434, 3.6, 9.457], [6.215, 8.88, 6.038], [7.835, 5.375, 1.17], [4.184, 6.444, 0.69], [3.308, 7.988, 3.696]], "Si": [[1.039, 3.571, 1.913], [0.884, 5.192, 6.17], [8.567, 0.923, 4.774], [0.845, 2.469, 6.475], [4.013, 0.77, 9.527], [5.583, 9.297, 1.807], [5.847, 1.779, 7.225], [5.724, 1.686, 4.081], [6.881, 4.57, 6.401], [6.704, 6.918, 8.454], [1.653, 9.79, 7.855], [5.44, 3.992, 2.32]]}}, "structure_relaxed_by_dft": {"cubic_cell_side_angstrom": 9.895, "positions_angstrom": {"Al": [[9.508, 7.158, 8.086], [0.09, 4.309, 9.026], [8.849, 3.412, 4.194], [3.52, 1.28, 6.394], [1.456, 8.582, 0.143], [8.171, 2.612, 1.03], [5.621, 6.334, 4.258], [0.971, 6.644, 2.213], [3.472, 1.544, 2.59], [0.904, 9.281, 3.135], [8.588, 9.684, 1.7]], "N": [[2.619, 9.768, 9.277], [0.5, 8.687, 8.398], [5.208, 1.093, 5.687], [0.627, 3.947, 7.315], [6.732, 3.126, 7.12], [1.202, 7.614, 3.767], [4.661, 3.012, 3.501], [4.289, 1.803, 8.137], [5.09, 0.507, 2.973], [7.378, 1.953, 4.07], [9.28, 3.393, 2.32], [9.669, 2.096, 5.25]], "O": [[0.494, 4.698, 4.666], [2.551, 9.716, 6.542], [6.619, 0.423, 7.792], [7.941, 4.716, 5.114], [3.752, 5.504, 8.718], [9.083, 6.364, 2.384], [0.298, 8.974, 1.42], [4.315, 4.508, 1.202], [6.595, 3.297, 1.412], [3.67, 1.905, 0.801], [2.48, 0.082, 3.059], [7.345, 5.724, 7.52], [2.178, 7.185, 0.93], [8.223, 9.708, 5.903], [2.486, 5.493, 5.981], [6.362, 6.402, 0.046], [8.442, 0.982, 0.407], [4.61, 7.772, 5.242], [1.654, 5.039, 2.369], [9.2, 0.114, 3.416], [0.005, 6.528, 6.47], [5.485, 5.262, 5.775], [6.287, 5.33, 2.821], [1.366, 3.59, 0.251], [3.906, 5.973, 3.617], [2.065, 2.695, 2.785], [5.485, 7.618, 7.673], [7.122, 8.849, 1.839], [7.084, 7.358, 4.726], [2.39, 2.516, 5.884], [8.473, 3.813, 9.698], [7.939, 8.006, 8.36], [4.664, 7.931, 2.04], [0.653, 1.257, 7.657], [5.206, 9.768, 0.271], [9.733, 6.016, 9.367]], "Sc": [[8.542, 0.166, 8.151], [8.957, 6.629, 4.439], [2.789, 4.393, 4.059], [4.098, 6.315, 6.834], [3.439, 3.612, 9.464], [6.217, 8.857, 6.04], [7.859, 5.329, 1.187], [4.189, 6.445, 0.68], [3.312, 8.042, 3.706]], "Si": [[1.024, 3.596, 1.916], [0.897, 5.18, 6.177], [8.552, 0.943, 4.762], [0.836, 2.455, 6.474], [4.015, 0.778, 9.534], [5.575, 9.29, 1.814], [5.856, 1.77, 7.229], [5.709, 1.67, 4.077], [6.896, 4.572, 6.402], [6.718, 6.909, 8.446], [1.653, 9.791, 7.877], [5.441, 3.98, 2.324]]}}, "run_times": ["a learned potential's quench at 7 K/ps in LAMMPS, 4 melts to a run, 4 runs (397 to 402 atoms): 4,383 to 4,477 s each on 4 vCPUs (AMD EPYC).", "a learned potential's quench of 6 small cells in LAMMPS (80 atoms): 299 s on 4 vCPUs (AMD EPYC).", "r²SCAN relaxation, 6 runs (80 atoms): 32 to 200 s each on 16 vCPUs (AMD EPYC).", "r²SCAN single point, 6 runs (80 atoms): 7 to 13 s each on 16 vCPUs (AMD EPYC).", "HSE06 single point, 6 runs (80 atoms): 13 to 39 s each on 16 vCPUs (AMD EPYC)."]}